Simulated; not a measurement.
{"series": "Selective deposition: each precursor on a layer of PhNMe₂ [N,N-dimethylaniline] on bare W(110)", "what_changes": "the precursor", "about": "These values are gathered from the members' own records, and the series may have further members that aren't given here. A pair of members is compared in the methods that have both. The methods disagree on it if two put it in opposite orders, each by more than any stated margin, and it's otherwise too close to tell if one is within that margin. Signs are counted likewise. A percentage is null where the mean size is within the margin. Agreement between methods doesn't show that they're right.", "quantities": [{"quantity": "the whole precursor's adsorption energy on the full layer, in eV", "methods_and_checks": ["Plane-wave PAW DFT on slabs in the DFT code. Learned potentials proposed the structures, r²SCAN+rVV10 converged them, and any other method is a single point on those. Energies have no zero-point terms. Each member has the fastest of its searched reactions, by transition-state theory at 250 °C and 10 Pa, so the sort can change along the series. A product can fall back until its by-product leaves, or until a further step uses it up, which is assumed to take a second. An H atom that splits off an arriving molecule on a metal is assumed not to return. The layer is one packing in a small periodic cell, on an ideal slab, and a missing molecule repeats in every cell. A real layer has a range of gaps, and boundaries and dirt, and can spread aside to make room. A co-reactant can also change it, as by hydrolysing a silane's remaining ligands. So these numbers don't say whether a real film grows. No barrier in a layer has been checked against a measurement. Forty cases on layers were searched again, from another seed and with twice the effort. In r²SCAN+rVV10, 76 bound states moved by 0.06 eV on average (5% of the binding), and three were lower by 0.2 to 0.9 eV. 126 reactions' tops moved by 0.15 eV (13% of their mean distance from the gas's level): 12 were lower by 0.2 to 1.3 eV, and 14 higher by 0.2 to 1.0. So the fastest rate at 250 °C moved over a hundredfold on 17 of 75 faces. Both searches share their potentials and their rules for sites, and can miss the same path. These are calculated steps on ideal slabs, and no forecast of whether or where a film grows, even where the methods agree. A rule that we built on such steps called 22 of 50 published cases of selective deposition rightly (44%), where always saying “no selectivity” gets 25."], "members": [{"member": "Hf(NMe₂)₄ [tetrakis(dimethylamido)hafnium]", "r²SCAN+rVV10": -0.91, "rev-vdW-DF2": -0.76, "optB88-vdW": -1.05}, {"member": "HfCl₄ [hafnium tetrachloride]", "r²SCAN+rVV10": -1.16, "rev-vdW-DF2": -0.86, "optB88-vdW": -0.98}, {"member": "HfCp(NMe₂)₃ [(cyclopentadienyl)tris(dimethylamido)hafnium]", "r²SCAN+rVV10": -0.94, "rev-vdW-DF2": -0.81, "optB88-vdW": -1.1}, {"member": "Mo(CO)₆ [hexacarbonylmolybdenum]", "r²SCAN+rVV10": -0.55, "rev-vdW-DF2": -0.35, "optB88-vdW": -0.61}, {"member": "MoCl₅ [molybdenum pentachloride]", "note": "It's held by a transfer of charge, with no bond, and so this depends on its coverage.", "r²SCAN+rVV10": -2.79, "rev-vdW-DF2": -2.22, "optB88-vdW": -2.51}], "agreement": {"margin": 0.1, "all methods": {"on_each_member's_sign": {"agree": 5, "disagree": 0}, "on_each_pair's_order": {"agree": 7, "disagree": 1, "too_close_to_tell": 2}}, "rev-vdW-DF2 against r²SCAN+rVV10": {"on_each_member's_sign": {"agree": 5, "disagree": 0}, "on_each_pair's_order": {"agree": 7, "disagree": 0, "too_close_to_tell": 3}, "mean_difference": 0.27, "mean_absolute_difference_as_percent_of_the_mean_size": 21.3, "mean_absolute_difference_in_changes_between_members_as_percent_of_their_mean_size": 21.8}, "optB88-vdW against r²SCAN+rVV10": {"on_each_member's_sign": {"agree": 5, "disagree": 0}, "on_each_pair's_order": {"agree": 7, "disagree": 1, "too_close_to_tell": 2}, "mean_difference": 0.02, "mean_absolute_difference_as_percent_of_the_mean_size": 12.9, "mean_absolute_difference_in_changes_between_members_as_percent_of_their_mean_size": 25.4}}}, {"quantity": "the energy of the fastest reaction's top on the full layer, from the reactants, in eV", "methods_and_checks": ["Plane-wave PAW DFT on slabs in the DFT code. Learned potentials proposed the structures, r²SCAN+rVV10 converged them, and any other method is a single point on those. Energies have no zero-point terms. Each member has the fastest of its searched reactions, by transition-state theory at 250 °C and 10 Pa, so the sort can change along the series. A product can fall back until its by-product leaves, or until a further step uses it up, which is assumed to take a second. An H atom that splits off an arriving molecule on a metal is assumed not to return. The layer is one packing in a small periodic cell, on an ideal slab, and a missing molecule repeats in every cell. A real layer has a range of gaps, and boundaries and dirt, and can spread aside to make room. A co-reactant can also change it, as by hydrolysing a silane's remaining ligands. So these numbers don't say whether a real film grows. No barrier in a layer has been checked against a measurement. Forty cases on layers were searched again, from another seed and with twice the effort. In r²SCAN+rVV10, 76 bound states moved by 0.06 eV on average (5% of the binding), and three were lower by 0.2 to 0.9 eV. 126 reactions' tops moved by 0.15 eV (13% of their mean distance from the gas's level): 12 were lower by 0.2 to 1.3 eV, and 14 higher by 0.2 to 1.0. So the fastest rate at 250 °C moved over a hundredfold on 17 of 75 faces. Both searches share their potentials and their rules for sites, and can miss the same path. These are calculated steps on ideal slabs, and no forecast of whether or where a film grows, even where the methods agree. A rule that we built on such steps called 22 of 50 published cases of selective deposition rightly (44%), where always saying “no selectivity” gets 25."], "members": [{"member": "Hf(NMe₂)₄ [tetrakis(dimethylamido)hafnium]", "note": "Hf(NMe₂)₄ → C₈H₂₃HfN₄* + H*, by C–H scission.", "r²SCAN+rVV10": 0.46, "rev-vdW-DF2": 0.72, "optB88-vdW": 0.45}, {"member": "HfCl₄ [hafnium tetrachloride]", "note": "HfCl₄ → HfCl₃* + Cl*.", "r²SCAN+rVV10": -0.94, "rev-vdW-DF2": -0.68, "optB88-vdW": -0.79}, {"member": "HfCp(NMe₂)₃ [(cyclopentadienyl)tris(dimethylamido)hafnium]", "note": "HfCp(NMe₂)₃ → C₁₁H₂₂HfN₃* + H*, by C–H scission. Its product has a HfC₁₁H₂₂N₃ with no bond to the face or the layer. Whether that would stay wasn't calculated.", "r²SCAN+rVV10": 0.8, "rev-vdW-DF2": 0.88, "optB88-vdW": 0.65}, {"member": "Mo(CO)₆ [hexacarbonylmolybdenum]", "note": "Mo(CO)₆ → Mo(CO)₅* + CO*.", "r²SCAN+rVV10": -0.09, "rev-vdW-DF2": 0.14, "optB88-vdW": -0.09}, {"member": "MoCl₅ [molybdenum pentachloride]", "note": "MoCl₅ → its products* (Mo–Cl parted). It's taken to have no barrier, which DFT didn't test."}], "agreement": {"margin": 0.1, "all methods": {"on_each_member's_sign": {"agree": 3, "disagree": 0, "too_close_to_tell": 1}, "on_each_pair's_order": {"agree": 6, "disagree": 0}}, "rev-vdW-DF2 against r²SCAN+rVV10": {"on_each_member's_sign": {"agree": 3, "disagree": 0, "too_close_to_tell": 1}, "on_each_pair's_order": {"agree": 6, "disagree": 0}, "mean_difference": 0.207, "mean_absolute_difference_as_percent_of_the_mean_size": 36.2, "mean_absolute_difference_in_changes_between_members_as_percent_of_their_mean_size": 9.9}, "optB88-vdW against r²SCAN+rVV10": {"on_each_member's_sign": {"agree": 3, "disagree": 0, "too_close_to_tell": 1}, "on_each_pair's_order": {"agree": 6, "disagree": 0}, "mean_difference": -0.0025, "mean_absolute_difference_as_percent_of_the_mean_size": 13.5, "mean_absolute_difference_in_changes_between_members_as_percent_of_their_mean_size": 15.8}}}, {"quantity": "the whole precursor's adsorption energy on the layer with one molecule missing, in eV", "methods_and_checks": ["Plane-wave PAW DFT on slabs in the DFT code. Learned potentials proposed the structures, r²SCAN+rVV10 converged them, and any other method is a single point on those. Energies have no zero-point terms. Each member has the fastest of its searched reactions, by transition-state theory at 250 °C and 10 Pa, so the sort can change along the series. A product can fall back until its by-product leaves, or until a further step uses it up, which is assumed to take a second. An H atom that splits off an arriving molecule on a metal is assumed not to return. The layer is one packing in a small periodic cell, on an ideal slab, and a missing molecule repeats in every cell. A real layer has a range of gaps, and boundaries and dirt, and can spread aside to make room. A co-reactant can also change it, as by hydrolysing a silane's remaining ligands. So these numbers don't say whether a real film grows. No barrier in a layer has been checked against a measurement. Forty cases on layers were searched again, from another seed and with twice the effort. In r²SCAN+rVV10, 76 bound states moved by 0.06 eV on average (5% of the binding), and three were lower by 0.2 to 0.9 eV. 126 reactions' tops moved by 0.15 eV (13% of their mean distance from the gas's level): 12 were lower by 0.2 to 1.3 eV, and 14 higher by 0.2 to 1.0. So the fastest rate at 250 °C moved over a hundredfold on 17 of 75 faces. Both searches share their potentials and their rules for sites, and can miss the same path. These are calculated steps on ideal slabs, and no forecast of whether or where a film grows, even where the methods agree. A rule that we built on such steps called 22 of 50 published cases of selective deposition rightly (44%), where always saying “no selectivity” gets 25."], "members": [{"member": "Hf(NMe₂)₄ [tetrakis(dimethylamido)hafnium]", "r²SCAN+rVV10": -1.27, "rev-vdW-DF2": -0.79, "optB88-vdW": -0.92}, {"member": "HfCl₄ [hafnium tetrachloride]", "r²SCAN+rVV10": -3.53, "rev-vdW-DF2": -3.16, "optB88-vdW": -3.23}, {"member": "HfCp(NMe₂)₃ [(cyclopentadienyl)tris(dimethylamido)hafnium]", "r²SCAN+rVV10": -2.15, "rev-vdW-DF2": -1.78, "optB88-vdW": -1.76}, {"member": "Mo(CO)₆ [hexacarbonylmolybdenum]", "r²SCAN+rVV10": -5.28, "rev-vdW-DF2": -4.72, "optB88-vdW": -4.51}, {"member": "MoCl₅ [molybdenum pentachloride]", "r²SCAN+rVV10": -6.84, "rev-vdW-DF2": -6.26, "optB88-vdW": -6.27}], "agreement": {"margin": 0.1, "all methods": {"on_each_member's_sign": {"agree": 5, "disagree": 0}, "on_each_pair's_order": {"agree": 10, "disagree": 0}}, "rev-vdW-DF2 against r²SCAN+rVV10": {"on_each_member's_sign": {"agree": 5, "disagree": 0}, "on_each_pair's_order": {"agree": 10, "disagree": 0}, "mean_difference": 0.472, "mean_absolute_difference_as_percent_of_the_mean_size": 12.4, "mean_absolute_difference_in_changes_between_members_as_percent_of_their_mean_size": 4.3}, "optB88-vdW against r²SCAN+rVV10": {"on_each_member's_sign": {"agree": 5, "disagree": 0}, "on_each_pair's_order": {"agree": 10, "disagree": 0}, "mean_difference": 0.476, "mean_absolute_difference_as_percent_of_the_mean_size": 12.5, "mean_absolute_difference_in_changes_between_members_as_percent_of_their_mean_size": 8.1}}}, {"quantity": "the energy of the fastest reaction's top on the layer with one molecule missing, from the reactants, in eV", "methods_and_checks": ["Plane-wave PAW DFT on slabs in the DFT code. Learned potentials proposed the structures, r²SCAN+rVV10 converged them, and any other method is a single point on those. Energies have no zero-point terms. Each member has the fastest of its searched reactions, by transition-state theory at 250 °C and 10 Pa, so the sort can change along the series. A product can fall back until its by-product leaves, or until a further step uses it up, which is assumed to take a second. An H atom that splits off an arriving molecule on a metal is assumed not to return. The layer is one packing in a small periodic cell, on an ideal slab, and a missing molecule repeats in every cell. A real layer has a range of gaps, and boundaries and dirt, and can spread aside to make room. A co-reactant can also change it, as by hydrolysing a silane's remaining ligands. So these numbers don't say whether a real film grows. No barrier in a layer has been checked against a measurement. Forty cases on layers were searched again, from another seed and with twice the effort. In r²SCAN+rVV10, 76 bound states moved by 0.06 eV on average (5% of the binding), and three were lower by 0.2 to 0.9 eV. 126 reactions' tops moved by 0.15 eV (13% of their mean distance from the gas's level): 12 were lower by 0.2 to 1.3 eV, and 14 higher by 0.2 to 1.0. So the fastest rate at 250 °C moved over a hundredfold on 17 of 75 faces. Both searches share their potentials and their rules for sites, and can miss the same path. These are calculated steps on ideal slabs, and no forecast of whether or where a film grows, even where the methods agree. A rule that we built on such steps called 22 of 50 published cases of selective deposition rightly (44%), where always saying “no selectivity” gets 25."], "members": [{"member": "Hf(NMe₂)₄ [tetrakis(dimethylamido)hafnium]", "note": "Hf(NMe₂)₄ → C₈H₂₃HfN₄* + H*, by C–H scission.", "r²SCAN+rVV10": -0.85, "rev-vdW-DF2": -0.34, "optB88-vdW": -0.35}, {"member": "HfCl₄ [hafnium tetrachloride]", "note": "HfCl₄ → HfCl₃* + Cl*. Its top is a constrained structure, and no saddle.", "r²SCAN+rVV10": -3.28, "rev-vdW-DF2": -2.92, "optB88-vdW": -2.93}, {"member": "HfCp(NMe₂)₃ [(cyclopentadienyl)tris(dimethylamido)hafnium]", "note": "HfCp(NMe₂)₃ → C₁₁H₂₂HfN₃* + H*, by C–H scission.", "r²SCAN+rVV10": -1.53, "rev-vdW-DF2": -1.22, "optB88-vdW": -1.31}, {"member": "Mo(CO)₆ [hexacarbonylmolybdenum]", "note": "Mo(CO)₆ → its products* (Mo–C parted). It's taken to have no barrier, which DFT didn't test."}, {"member": "MoCl₅ [molybdenum pentachloride]", "note": "MoCl₅ → its products* (Mo–Cl parted). It's taken to have no barrier, which DFT didn't test."}], "agreement": {"margin": 0.1, "all methods": {"on_each_member's_sign": {"agree": 3, "disagree": 0}, "on_each_pair's_order": {"agree": 3, "disagree": 0}}, "rev-vdW-DF2 against r²SCAN+rVV10": {"on_each_member's_sign": {"agree": 3, "disagree": 0}, "on_each_pair's_order": {"agree": 3, "disagree": 0}, "mean_difference": 0.393, "mean_absolute_difference_as_percent_of_the_mean_size": 20.8, "mean_absolute_difference_in_changes_between_members_as_percent_of_their_mean_size": 8.2}, "optB88-vdW against r²SCAN+rVV10": {"on_each_member's_sign": {"agree": 3, "disagree": 0}, "on_each_pair's_order": {"agree": 3, "disagree": 0}, "mean_difference": 0.357, "mean_absolute_difference_as_percent_of_the_mean_size": 18.9, "mean_absolute_difference_in_changes_between_members_as_percent_of_their_mean_size": 11.5}}}]}